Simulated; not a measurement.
{"property": "ideal tensile strength", "host": "ZrB2", "host_structure": "AlB2-type", "load": "tension along [1 0 -1 0]", "series": ["Ideal strengths of AlB2-type ZrB2", "The ideal strength of AlB2-type crystals in tension along [1 0 -1 0]"], "definition": "The crystal is stretched along [1 0 -1 0], which is z, with its atoms and the other five stresses relaxed. The x axis is along [-1 2 -1 0]. The ideal strength is the first peak of the true stress against the engineering strain, along a path that keeps the cell's periodicity and the symmetry that the load leaves. It is an upper bound for a crystal with no defects, and real ones usually fail far below it.", "method": "r²SCAN, PBEsol and RPBE each relaxed the crystal and followed its own path, in VASP 6.6.1 (a patched build), in a cell of 3 atoms with 6,859 k-points and Methfessel–Paxton smearing of 0.2 eV. All values are from plane waves to 600 eV and the PAW datasets Zr_sv_GW and B_GW. Stresses were corrected for the basis's Pulay stress. An optimiser of ours relaxed whatever the load's symmetry leaves free, until what was left should change the stress by about 1% or 0.02 GPa, though a point, even the peak, can be some 6% high where the crystal is about to give way. The highest point was then nudged, within that symmetry, and relaxed again more tightly. A fall of under 2% or 0.12 GPa isn't counted as a peak. The peak is the highest calculated point, so its strain can be off by half a step, and its stress can be about 2% low. The runs had no spin, and at the highest stress a start from parallel moments found no lower state. r²SCAN's path was tested near its highest stress, and further back if it was unstable there. The test took the phonons by finite displacements (Phonopy), at the 8 wavevectors of a supercell of 24 atoms with 256 k-points, and long waves in every direction from the elastic constants under that stress. It misses instabilities at other wavevectors, and any that has healed by that strain. Wavevectors are in the conventional cell's reciprocal vectors. There is no spin–orbit coupling, zero-point motion or temperature.", "known_errors": "On the cases calculated so far, the main method missed its check against published measurements, most of them taken from abstracts or at second hand: the limit in tension should be at least the strength of the best whiskers, nanowires and sheets, and was 2.4 times that at the median of 31 axes. But it was over 10% below in 5, mostly fcc metals along [1 1 0], whose measurements are themselves doubtful. Over all, the order was right in 84% of the pairs whose measurements differ by over 30%. In a sample of cases, a finer k-mesh with less smearing moved most peaks by under 1%, but several metals' by up to 7%. Where a curve pauses, the mesh can also decide whether that pause counts as the first peak, and so change the value severalfold. Single points in a second code, our DFT code, on the same structures gave most peak stresses within 2%, and all over 1 GPa within 6%. A metal's first slope is less certain than its peak. ", "peak_stress_GPa": {"r2SCAN": 30.8, "PBEsol": 34.3, "RPBE": 30.0}, "agreement": "The methods span 4.3 GPa, or 14% of their mean size.", "strain_at_the_peak_percent": {"r2SCAN": 10.0, "PBEsol": 11.2, "RPBE": 10.9}, "how_the_path_ends": {"r2SCAN, PBEsol and RPBE": "The stress passes through a smooth peak."}, "earlier_instability": "In r²SCAN no tested phonon or long wave is clearly unstable at a strain of 8.8%, where the stress is 98% of its highest.", "peak_stress_over_modulus_under_this_load_r2SCAN": 0.057, "unstrained_crystal": {"space_group": "P6/mmm (191)", "conventional_cell_to_which_the_indices_refer": {"r2SCAN": {"a_ang": 3.168, "c_ang": 3.551, "gamma": 120.0}, "PBEsol": {"a_ang": 3.156, "c_ang": 3.508, "gamma": 120.0}, "RPBE": {"a_ang": 3.187, "c_ang": 3.56, "gamma": 120.0}}, "modulus_under_this_load_from_the_elastic_constants_r2SCAN_GPa": 541, "the_same_from_a_parabola_through_the_path's_first_three_points_r2SCAN_GPa": 542, "structure_r2SCAN": {"cell_ang": [[-1.584, 0.0, 2.743], [3.168, 0.0, 0.0], [0.0, 3.551, 0.0]], "atoms_ang": ["Zr 0.000 0.000 0.000", "B 1.584 1.776 0.914", "B 0.000 1.776 1.829"]}}, "path_r2SCAN": {"columns": ["strain_percent", "stress_GPa", "energy_meV_per_atom", "volume_change_percent", "strain_along_x_percent", "strain_along_y_percent", "the_B–B_bond_that_stretches_most_ang"], "rows": ["0.0 | 0.01 | 0.0 | 0.0 | 0.0 | 0.0 | 1.829", "1.0 | 5.26 | 1.7 | 0.7 | 0.0 | -0.3 | 1.85", "2.5 | 12.5 | 10.2 | 1.7 | -0.1 | -0.6 | 1.884", "5.0 | 22.7 | 38.4 | 3.5 | -0.2 | -1.2 | 1.949", "7.5 | 28.9 | 79.0 | 4.9 | -0.5 | -1.9 | 2.04", "8.8 | 30.1 | 101.9 | 5.5 | -0.6 | -2.4 | 2.1", "10.0 | 30.8 | 125.7 | 6.1 | -0.8 | -2.8 | 2.16", "12.5 | 30.2 | 172.8 | 7.3 | -1.1 | -3.6 | 2.287"]}, "tests_of_stability_r2SCAN": {"columns": ["strain_percent", "lowest_phonon", "stiffness_of_the_softest_long_wave_GPa"], "rows": ["8.8 | 5.38 THz at q = (0.5, 0, 0.5) | 47.7"]}, "path_PBEsol_strain_percent_and_stress_GPa": "0.0 0.0; 1.0 5.34; 2.5 12.7; 5.0 23.2; 7.5 30.3; 10.0 33.5; 11.2 34.3; 12.5 33.9; 15.0 33.0", "path_RPBE_strain_percent_and_stress_GPa": "0.0 0.0; 1.0 4.99; 2.5 11.9; 5.0 21.5; 7.5 27.6; 8.8 29.0; 10.0 29.9; 10.9 30.0; 12.5 29.6; 15.0 27.8", "at_the_highest_stress_r2SCAN": {"space_group": "Cmmm (65)", "stresses_xx_yy_zz_yz_xz_xy_GPa_tension_positive": [0.01, 0.01, 30.8, 0.0, 0.0, 0.0], "bonds_in_the_cell_with_their_lengths_unstrained_and_here_ang": ["1 B–B: 1.83 to 2.16", "4 Zr–B: 2.55 to 2.60", "8 Zr–B: 2.55 to 2.57", "2 B–B: 1.83 to 1.79"], "structure": {"cell_ang": [[-1.572, 0.0, 3.018], [3.143, 0.0, 0.0], [0.0, 3.453, 0.0]], "atoms_ang": ["Zr 0.000 0.000 0.000", "B 1.572 1.727 1.080", "B 0.000 1.727 1.938"]}}, "run_times": ["r²SCAN relaxation of the crystal, in VASP (3 atoms): 232 s on 16 vCPUs (AMD EPYC).", "r²SCAN relaxations along the path, in VASP (3 atoms): 1,157 s on 16 vCPUs (Intel Xeon).", "r²SCAN single point at the peak, and a trial of moments, in VASP (3 atoms): 313 s on 16 vCPUs (AMD EPYC).", "r²SCAN phonons and stiffness of the unstrained crystal, in VASP (24 atoms): 860 s on 32 vCPUs (AMD EPYC).", "r²SCAN phonons and stiffness of the strained crystal, in VASP (24 atoms): 1,576 s on 32 vCPUs (AMD EPYC).", "PBEsol relaxation of the crystal, in VASP (3 atoms): 47 s on 16 vCPUs (AMD EPYC).", "PBEsol relaxations along the path, in VASP (3 atoms): 372 s on 16 vCPUs (AMD EPYC).", "RPBE relaxation of the crystal, in VASP (3 atoms): 37 s on 16 vCPUs (AMD EPYC).", "RPBE relaxations along the path, in VASP (3 atoms): 640 s on 16 vCPUs (AMD EPYC)."]}